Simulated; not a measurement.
{"material": "Fm-3m NaF(100) on Fd-3m Si(111)", "family": "junctions of semiconductors and insulators", "design": {"substrate": "Si", "film": "NaF", "fit": 1}, "method": "One abrupt interface between two stoichiometric slabs in vacuum, at 0 K, with the film strained to the substrate. Indices are on the axes of each space group's standard setting. Each crystal was relaxed beforehand in r²SCAN+rVV10 in VASP. The learned potential PET-MAD ranked its faces and endings, and with D3 chose the arrangement, and but for magnetic metals and some other magnets set the film's thinning and inner displacements and each slab's far face, which DFT holds as they are. r²SCAN+rVV10 in our DFT code (PAW, 480 eV, dipole correction) relaxed up to 6 Å on each side of the interface, and the same atoms of each slab alone, for up to three pairs of endings. The values are those of the pair with the highest work of separation less the cost of its two cuts, which is the potential's less what the bare slabs gain in DFT. A bare slab of diamond, Si, Ge or SiC is then run again, as a single point, from parallel and opposed spins on its atoms that lack a fourth neighbour. If that lowers it by over 0.02 J/m², the joined cell is run from the same start. A cell that spin lowers by over 0.005 J/m², and leaves with a force of over 0.3 eV/Å, is relaxed again with it, and each cell's lowest state counts. That is done for the first pair of endings, and for any other that trails it by less than the first's bare slabs gain plus 0.15 J/m², and their ranking then counts each joined cell's gain too. Band edges are those of the unstrained bulk crystals in HSE06, plus any spin–orbit shift, lined up by the atoms' potentials in each slab's middle, and followed to the interface along any field there.", "check_against_measurements": {"summary": "The valence offsets were compared with published measurements on 103 pairs, whatever face was measured, and the conduction offsets on 40, many of them derived from measured gaps. They were 0.91 and 0.93 eV off (root mean square). Half of the valence offsets were within 0.38 eV, but 19 missed by over 1 eV, and the worst by 3.9 eV. Sorted afterwards, those with a face that is said to be made neutral by a partly filled plane, or with a warning of a field, did no better than predicting no change, and those with a gap of over 6 eV were about 1.2 eV off. The work and the dipole are unchecked. About a fifth of the library was added after this comparison: most of its magnets, ordered alloys and semimetals, every crystal of over 24 atoms, and those with Pr, Nd or a noble gas.", "properties": {"valence offset": {"bar": "missed, with a mean error in a change of 0.92 eV, against a bar of 0.35 and 1.76 for predicting no change", "least_change_taken_as_resolved": "0.95 eV"}, "conduction offset": {"bar": "missed, with a mean error in a change of 0.70 eV, against a bar of 0.35 and 1.42 for predicting no change", "least_change_taken_as_resolved": "0.95 eV"}}}, "known_limit": "Our DFT code often warns that a k-mesh, which is shifted off Γ, lacks the crystal's symmetry. For 107 bulk crystals with that warning, the HSE06 gaps were within 0.1 eV of VASP's. Its effect on the slabs is untested.", "warnings": ["Nothing tests how far the two crystals would react in time, or whether this interface could be grown. Other faces, endings or oxygen contents can give very different values."], "caution": "Some of these results are doubtful; see the notes after them.", "substrate": {"formula": "Si", "space_group": "Fd-3m", "lattice_lengths_A": [5.431, 5.431, 5.431], "face": "(111)", "cells_in_the_ending": 1, "outer_planes_before_relaxing": "Si, Si at 0.8 Å", "hse06_gap_eV": 1.12, "r2scan_rvv10_gap_without_spin_orbit_coupling_eV": 0.72, "spin_orbit_coupling_included": false, "bare_ionisation_energy_eV": 5.16, "bare_electron_affinity_eV": 4.05}, "film": {"formula": "NaF", "space_group": "Fm-3m", "lattice_lengths_A": [4.546, 4.546, 4.546], "face": "(100)", "cells_in_the_ending": 1, "outer_planes_before_relaxing": "NaF, NaF at 2.3 Å", "on_the_relaxed_bare_face": "each element's outermost atom lies at a depth of 0.0 Å for F and 0.0 Å for Na", "note": "The lattice lengths are the unstrained crystal's, and the bare levels the strained film's.", "hse06_gap_eV": 8.84, "r2scan_rvv10_gap_without_spin_orbit_coupling_eV": 7.39, "spin_orbit_coupling_included": false, "bare_ionisation_energy_eV": 8.36, "bare_electron_affinity_eV": -0.47}, "fit": "6 cells of NaF(100) on 5 of Si(111), with [01-1] along [1-21], in 63.9 Å² and 181 atoms; the film is strained by +3.5% and −0.4% in the plane and −0.3% along its normal", "values": {"valence_offset_eV": null, "conduction_offset_eV": null, "work_of_separation_J_per_m2": null, "shortest_distance_across_A": null, "interface_dipole_eV": null, "alignment": null}, "standard_errors": {}, "definitions": {"valence_offset_eV": "The film's valence edge less the substrate's.", "conduction_offset_eV": "The film's conduction edge less the substrate's.", "work_of_separation_J_per_m2": "The energy to part the interface into two relaxed slabs, with the film still strained.", "shortest_distance_across_A": "The shortest distance between an atom of the substrate and one of the film.", "interface_dipole_eV": "How far joining raises the film's levels against the substrate's, from where a common vacuum level puts them."}, "search": ["Si ends, before relaxing and in one cell of its face, in Si, Si at 0.8 Å", "NaF ends, before relaxing and in one cell of its face, in NaF, NaF at 2.3 Å", "the far face of Si, away from the interface, is capped with hydrogen, which the count of atoms includes"], "other_endings": [], "bonding": null, "structure": {"cell_A": [[0.0, 6.652, 0.0], [-9.601, -3.326, 0.0], [0.0, 0.0, 57.6]], "symbols": "Si Si Si Si Si Si Si Si Si Si Si Si Si Si Si Si H Si Si Si Si Si Si Si Si Si Si Si Si Si Si Si Si H Si Si Si Si Si Si Si Si Si Si Si Si Si Si Si Si H Si Si Si Si Si Si Si Si Si Si Si Si Si Si Si Si H Si Si Si Si Si Si Si Si Si Si Si Si Si Si Si Si H Na F Na F Na F Na F Na F Na F Na F Na F Na F Na F Na F Na F Na F Na F Na F Na F Na F Na F Na F Na F Na F Na F Na F Na F Na F Na F Na F Na F Na F Na F Na F Na F Na F Na F Na F Na F Na F Na F Na F Na F Na F Na F Na F Na F Na F Na F Na F Na F", "substrate_atoms": 85, "positions_from_the_learned_potential_A": [[-7.67, 0.0, 8.66], [-5.75, 1.11, 9.42], [-5.75, 1.11, 11.77], [-7.67, 2.22, 12.55], [-7.68, 2.22, 14.89], [-7.68, 0.0, 15.68], [-7.68, 0.0, 18.03], [-5.76, 1.11, 18.81], [-5.76, 1.11, 21.16], [-7.68, 2.22, 21.95], [-7.68, 2.22, 24.3], [-7.68, 0.0, 25.08], [-7.69, -0.0, 27.43], [-5.77, 1.1, 28.2], [-5.77, 1.01, 30.56], [-7.69, 2.24, 31.22], [-7.67, 0.01, 7.17], [-3.83, 0.0, 8.66], [-1.91, 1.11, 9.42], [-1.91, 1.11, 11.77], [-3.83, 2.22, 12.55], [-3.84, 2.22, 14.89], [-3.84, 0.0, 15.68], [-3.84, 0.0, 18.03], [-1.92, 1.11, 18.81], [-1.92, 1.11, 21.16], [-3.84, 2.22, 21.95], [-3.84, 2.22, 24.3], [-3.84, 0.0, 25.08], [-3.84, -0.0, 27.43], [-1.94, 1.12, 28.25], [-1.88, 1.06, 30.62], [-3.85, 2.24, 31.22], [-3.83, 0.01, 7.17], [-5.75, 3.33, 8.66], [-3.83, 4.44, 9.42], [-3.83, 4.44, 11.77], [-5.75, -1.11, 12.55], [-5.76, -1.11, 14.89], [-5.76, 3.33, 15.68], [-5.76, 3.33, 18.03], [-3.84, 4.43, 18.81], [-3.84, 4.43, 21.16], [-5.76, -1.11, 21.95], [-5.76, -1.11, 24.3], [-5.76, 3.33, 25.08], [-5.77, 3.33, 27.43], [-3.85, 4.43, 28.2], [-3.85, 4.5, 30.55], [-5.77, -1.17, 31.5], [-5.75, 3.33, 7.17], [-9.59, -3.32, 8.66], [-7.67, -2.21, 9.42], [-7.67, -2.21, 11.77], [-9.59, -1.11, 12.55], [-0.0, 2.22, 14.89], [-9.6, 3.33, 15.68], [-9.6, 3.33, 18.03], [-7.68, -2.22, 18.81], [-7.68, -2.22, 21.16], [0.0, 2.22, 21.95], [0.0, 2.22, 24.3], [-9.6, -3.33, 25.08], [-0.02, 0.0, 27.44], [-7.69, -2.22, 28.2], [-7.69, -2.15, 30.55], [-9.59, -1.13, 31.48], [-9.59, -3.32, 7.17], [-1.91, 3.33, 8.66], [-9.59, 1.11, 9.42], [-9.59, 1.11, 11.77], [-1.91, 5.55, 12.55], [-1.92, 5.54, 14.89], [-1.92, 3.33, 15.68], [-1.92, 3.33, 18.03], [-0.0, 4.43, 18.81], [-0.0, 4.43, 21.16], [-1.92, 5.54, 21.95], [-1.92, 5.54, 24.3], [-1.92, 3.33, 25.08], [-1.92, 3.33, 27.44], [-0.0, 4.44, 28.25], [-0.06, 4.39, 30.62], [-1.95, 5.52, 31.48], [-1.91, 3.33, 7.17], [-0.96, -0.17, 50.4], [-8.96, 1.5, 50.43], [-2.56, 1.5, 48.13], [-0.96, -0.16, 48.13], [-0.96, -0.16, 45.85], [-8.97, -1.83, 45.85], [-8.97, 1.5, 43.59], [-0.96, -0.16, 43.59], [-0.96, -0.16, 41.32], [-2.57, 4.83, 41.32], [-8.97, 1.5, 39.07], [-0.96, -0.16, 39.03], [-0.95, -0.16, 36.81], [-8.94, 1.51, 36.73], [-9.13, 1.33, 34.34], [-0.74, -0.15, 34.62], [-0.96, 3.16, 50.4], [-8.96, -1.83, 50.43], [-2.56, 4.83, 48.13], [-0.96, 3.17, 48.13], [-0.96, 3.16, 45.85], [-8.97, 1.5, 45.85], [-8.97, -1.83, 43.59], [-0.96, 3.16, 43.59], [-0.96, 3.16, 41.32], [-2.57, 1.5, 41.32], [-8.96, -1.82, 39.07], [-0.97, 3.17, 39.03], [-0.98, 3.17, 36.81], [-8.92, -1.83, 36.74], [-9.13, -1.64, 34.42], [-1.19, 3.18, 34.62], [-4.16, -0.17, 50.4], [-2.56, 4.82, 50.43], [-5.76, 1.5, 48.13], [-4.16, -0.16, 48.13], [-4.17, -0.16, 45.85], [-2.57, 1.5, 45.85], [-2.57, 4.83, 43.59], [-4.17, -0.16, 43.59], [-4.17, -0.16, 41.32], [-5.77, -1.83, 41.32], [-2.57, 4.83, 39.07], [-4.19, -0.15, 39.0], [-4.16, -0.14, 36.77], [-2.61, 4.82, 36.74], [-2.4, 5.02, 34.42], [-4.07, -0.17, 34.57], [-4.16, 3.16, 50.4], [-2.56, 1.5, 50.43], [-5.76, -1.82, 48.13], [-4.16, 3.17, 48.13], [-4.17, 3.16, 45.85], [-2.57, 4.83, 45.85], [-2.57, 1.5, 43.59], [-4.17, 3.16, 43.59], [-4.17, 3.16, 41.32], [-5.77, 1.5, 41.32], [-2.56, 1.5, 39.07], [-4.18, 3.16, 39.03], [-4.13, 3.15, 36.84], [-2.58, 1.51, 36.72], [-2.4, 1.33, 34.35], [-3.97, 2.3, 32.93], [-7.37, -0.17, 50.4], [-5.76, -1.83, 50.43], [-8.96, 1.5, 48.13], [-7.36, -0.16, 48.13], [-7.37, -0.16, 45.85], [-5.77, 1.5, 45.85], [-5.77, -1.83, 43.59], [-7.37, -0.16, 43.59], [-7.37, -0.16, 41.32], [-8.97, -1.83, 41.32], [-5.76, -1.82, 39.06], [-7.34, -0.15, 39.0], [-7.37, -0.14, 36.77], [-5.76, -1.9, 36.6], [-5.76, -1.55, 34.39], [-7.46, -0.18, 34.57], [-7.37, 3.16, 50.4], [-5.76, 1.5, 50.43], [-8.96, -1.82, 48.13], [-7.36, 3.17, 48.13], [-7.37, 3.16, 45.85], [-5.77, -1.83, 45.85], [-5.77, 1.5, 43.59], [-7.37, 3.16, 43.59], [-7.37, 3.16, 41.32], [-8.97, 1.5, 41.32], [-5.77, 1.51, 39.08], [-7.35, 3.16, 39.03], [-7.4, 3.15, 36.84], [-5.76, 1.6, 36.46], [-5.77, 1.16, 34.06], [-7.56, 2.3, 32.93]], "relaxed_positions_A": [[-7.67, 0.0, 8.66], [-5.75, 1.11, 9.42], [-5.75, 1.11, 11.77], [-7.67, 2.22, 12.55], [-7.68, 2.22, 14.89], [-7.68, 0.0, 15.68], [-7.68, 0.0, 18.03], [-5.76, 1.11, 18.81], [-5.76, 1.11, 21.16], [-7.68, 2.22, 21.95], [-7.68, 2.22, 24.3], [-7.68, 0.0, 25.08], [-7.69, 0.01, 27.44], [-5.76, 1.12, 28.2], [-5.76, 1.03, 30.55], [-7.66, 2.28, 31.21], [-7.67, 0.01, 7.17], [-3.83, 0.0, 8.66], [-1.91, 1.11, 9.42], [-1.91, 1.11, 11.77], [-3.83, 2.22, 12.55], [-3.84, 2.22, 14.89], [-3.84, 0.0, 15.68], [-3.84, 0.0, 18.03], [-1.92, 1.11, 18.81], [-1.92, 1.11, 21.16], [-3.84, 2.22, 21.95], [-3.84, 2.22, 24.3], [-3.84, 0.0, 25.08], [-3.83, 0.01, 27.44], [-1.92, 1.12, 28.25], [-1.87, 1.12, 30.64], [-3.85, 2.28, 31.21], [-3.83, 0.01, 7.17], [-5.75, 3.33, 8.66], [-3.83, 4.44, 9.42], [-3.83, 4.44, 11.77], [-5.75, -1.11, 12.55], [-5.76, -1.11, 14.89], [-5.76, 3.33, 15.68], [-5.76, 3.33, 18.03], [-3.84, 4.43, 18.81], [-3.84, 4.43, 21.16], [-5.76, -1.11, 21.95], [-5.76, -1.11, 24.3], [-5.76, 3.33, 25.08], [-5.76, 3.34, 27.43], [-3.84, 4.44, 28.2], [-3.86, 4.53, 30.54], [-5.76, -1.14, 31.52], [-5.75, 3.33, 7.17], [-9.59, -3.32, 8.66], [-7.67, -2.21, 9.42], [-7.67, -2.21, 11.77], [-9.59, -1.11, 12.55], [0.0, 2.22, 14.89], [-9.6, 3.33, 15.68], [-9.6, 3.33, 18.03], [-7.68, -2.22, 18.81], [-7.68, -2.22, 21.16], [0.0, 2.22, 21.95], [0.0, 2.22, 24.3], [-9.6, -3.33, 25.08], [-0.01, 0.01, 27.45], [-7.68, -2.21, 28.2], [-7.66, -2.12, 30.54], [-9.57, -1.09, 31.43], [-9.59, -3.32, 7.17], [-1.91, 3.33, 8.66], [-9.59, 1.11, 9.42], [-9.59, 1.11, 11.77], [-1.91, 5.55, 12.55], [-1.92, 5.54, 14.89], [-1.92, 3.33, 15.68], [-1.92, 3.33, 18.03], [0.0, 4.43, 18.81], [0.0, 4.43, 21.16], [-1.92, 5.54, 21.95], [-1.92, 5.54, 24.3], [-1.92, 3.33, 25.08], [-1.91, 3.34, 27.45], [0.0, 4.45, 28.25], [-0.04, 4.44, 30.64], [-1.95, 5.56, 31.42], [-1.91, 3.33, 7.17], [-0.96, -0.19, 50.42], [-8.96, 1.47, 50.46], [-2.56, 1.48, 48.16], [-0.95, -0.18, 48.15], [-0.96, -0.19, 45.88], [-8.96, -1.85, 45.88], [-8.96, 1.48, 43.61], [-0.96, -0.19, 43.61], [-0.96, -0.19, 41.35], [-2.56, 4.8, 41.35], [-8.97, 1.47, 39.07], [-0.96, -0.19, 39.08], [-0.96, -0.19, 36.8], [-8.95, 1.48, 36.8], [-9.15, 1.26, 34.17], [-0.74, -0.21, 34.63], [-0.96, 3.14, 50.42], [-8.96, -1.85, 50.46], [-2.56, 4.8, 48.16], [-0.95, 3.14, 48.15], [-0.96, 3.14, 45.88], [-8.96, 1.48, 45.88], [-8.96, -1.85, 43.61], [-0.96, 3.14, 43.61], [-0.96, 3.14, 41.35], [-2.56, 1.48, 41.35], [-8.96, -1.85, 39.06], [-0.96, 3.14, 39.08], [-0.97, 3.13, 36.8], [-8.91, -1.87, 36.77], [-9.1, -1.7, 34.37], [-1.19, 3.12, 34.63], [-4.16, -0.19, 50.42], [-2.56, 4.8, 50.46], [-5.76, 1.48, 48.16], [-4.15, -0.18, 48.15], [-4.16, -0.19, 45.88], [-2.56, 1.48, 45.88], [-2.56, 4.8, 43.61], [-4.16, -0.19, 43.61], [-4.16, -0.19, 41.35], [-5.76, -1.85, 41.35], [-2.56, 4.81, 39.06], [-4.18, -0.19, 39.06], [-4.16, -0.15, 36.78], [-2.61, 4.78, 36.77], [-2.42, 4.95, 34.37], [-4.07, -0.18, 34.61], [-4.16, 3.14, 50.42], [-2.56, 1.47, 50.46], [-5.76, -1.85, 48.16], [-4.15, 3.14, 48.15], [-4.16, 3.14, 45.88], [-2.56, 4.8, 45.88], [-2.56, 1.48, 43.61], [-4.16, 3.14, 43.61], [-4.16, 3.14, 41.35], [-5.76, 1.48, 41.35], [-2.56, 1.47, 39.07], [-4.17, 3.14, 39.08], [-4.13, 3.1, 36.85], [-2.57, 1.48, 36.8], [-2.37, 1.27, 34.18], [-3.98, 2.34, 32.94], [-7.36, -0.19, 50.42], [-5.76, -1.85, 50.46], [-8.96, 1.48, 48.16], [-7.36, -0.18, 48.15], [-7.36, -0.19, 45.88], [-5.76, 1.48, 45.88], [-5.76, -1.85, 43.61], [-7.36, -0.19, 43.61], [-7.36, -0.19, 41.35], [-8.96, -1.85, 41.35], [-5.76, -1.85, 39.04], [-7.35, -0.19, 39.06], [-7.36, -0.15, 36.78], [-5.76, -1.95, 36.65], [-5.76, -1.61, 34.4], [-7.45, -0.18, 34.61], [-7.36, 3.14, 50.42], [-5.76, 1.47, 50.46], [-8.96, -1.85, 48.16], [-7.36, 3.14, 48.15], [-7.36, 3.14, 45.88], [-5.76, -1.85, 45.88], [-5.76, 1.48, 43.61], [-7.36, 3.14, 43.61], [-7.36, 3.14, 41.35], [-8.96, 1.48, 41.35], [-5.76, 1.47, 39.06], [-7.36, 3.14, 39.08], [-7.4, 3.1, 36.85], [-5.76, 1.54, 36.75], [-5.76, 1.03, 33.74], [-7.54, 2.34, 32.94]], "largest_force_eV_per_A": 0.099}, "spins_of_the_dangling_bonds": ["from a start with opposed spins, and in our DFT code's spheres, the 5 atoms with dangling bonds on Si's joining face keep 0.22 to 0.23 µB, of both signs, when it's bare, and 0.00 to 0.09 µB, of both signs, in the joined cell", "spin on the dangling bonds of its joining face lowers Si's bare slab by 0.21 J/m², once it's relaxed again", "starting the dangling bonds with spin lowers the joined cell by next to nothing"], "notes_on_the_results": {"warnings": ["Alone, the slab of Si isn't fully reconstructed, and only its spins keep states out of the depths of its gap. Its bare levels, the dipole and the work may therefore be far from a real surface's, and so may the line-up where the crystals hardly bond.", "The joined cell has next to no gap in r²SCAN, so the offsets depend on how the states there are filled.", "The joined cell has rearranged, moving an atom of F in NaF by 1.8 Å, and another search could end elsewhere.", "The crystals have begun to react or mix, and the values include that. These atoms have lost at least half of their shortest bonds to their own crystal, and are bonded to the other: 2 F of NaF (from Na to Si).", "The dangling bonds' spins were started only in the collinear ways that the method names, on structures that were found without them. r²SCAN often favours magnetism too much, and the real face may have none."], "why_null": "Values of valence_offset_eV, conduction_offset_eV, work_of_separation_J_per_m2, shortest_distance_across_A, interface_dipole_eV, alignment and bonding that aren't known to be sound are left out."}, "run_times": ["structure search with the learned potential PET-MAD and D3 (181 atoms): 329 s on 16 vCPUs (AMD EPYC).", "r²SCAN+rVV10 potentials and edges of a bulk crystal in our DFT code, 2 runs (2 atoms): 4 to 5 s each on 16 vCPUs (AMD EPYC, Intel Xeon).", "HSE06 band edges of a bulk crystal in our DFT code, 2 runs (2 atoms): 6 s each on 16 vCPUs (AMD EPYC, Intel Xeon).", "r²SCAN+rVV10 relaxation of a slab in our DFT code, 3 runs (85 to 181 atoms): 48 to 677 s each on 16 vCPUs (AMD EPYC).", "r²SCAN+rVV10 single point of a slab in our DFT code, 3 runs (85 to 181 atoms): 25 to 196 s each on 16 vCPUs (AMD EPYC).", "r²SCAN+rVV10 single point of a slab, from further starts of its spins, in our DFT code, 4 runs (85 to 181 atoms): 44 to 379 s each on 16 vCPUs (AMD EPYC).", "r²SCAN+rVV10 relaxation of a slab, from further starts of its spins, in our DFT code (85 atoms): 217 s on 16 vCPUs (Intel Xeon).", "HSE06 band edges of Si, at listed points and over the zone, in our DFT code (2 atoms): 7 s on 16 vCPUs (AMD EPYC).", "HSE06 band edges of NaF, at listed points and over the zone, in our DFT code (2 atoms): 7 s on 16 vCPUs (AMD EPYC)."]}